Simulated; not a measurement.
{"reaction": "WCl6 + (CH3)2NNH2 → W(CH3N(CH3)NH)Cl5 + HCl", "what": "Protolysis in the gas: the CH3N(CH3)NH of (CH3)2NNH2 takes the place of Cl on W, and that leaves with its H.", "about": "One reaction of two uncharged molecules in the gas. The first is a precursor for atomic layer or chemical vapour deposition, a fragment of one or the product of its earlier exchanges, and the other a co-reactant, etchant, by-product or radical that it may meet. Such reactions run where doses overlap, and are only analogues of those on a surface. The reaction was listed by rule, so the same pair may react faster in another way, and its molecules may never have been made. Each is taken as a monomer, though some, such as BH3 and many of Al's, dimerise. Formulas show which atoms are joined, and no multiple bonds.", "method": {"program": "PySCF 2.15.1, in Gaussian basis sets with density fitting. Elements beyond Kr have scalar-relativistic core potentials, and lighter ones no relativity.", "search": "The learned potential OrbMol-v2 searched each molecule's shapes, conformers and spins. It sought the path from random guesses with the bonds half made, and by drawing the free molecules together, and followed each saddle down on both sides. Isomers of one complex are taken to interconvert freely.", "structures": "The lowest few forms of each molecule and the lowest path's saddles were relaxed in ωB97X-D3(BJ), in def2-TZVP with def2-SVP on C and H. So were that path's intermediates, and the reactants' complex and the deepest one where the potential binds them by over 34 kJ/mol, in one whole spin. That functional also gave the harmonic vibrations (by finite differences), the dipoles, the Mayer bond orders and the Hirshfeld charges, whose free atoms are spherical, spin-restricted Hartree–Fock ones.", "energies": "Single points on those structures in def2-TZVPD, with no counterpoise correction. ωB97M-V is the main method, and each molecule has the spin that is lowest in it. Open shells are unrestricted, and so is a singlet saddle, pair's complex or molecule with a partly filled d shell, where ωB97X-D3(BJ) finds that lower. Those states were tested for stability only in that functional, from which the others start. The d⁰ molecules of Cr, Ru and Os were tested too, unless a doubt says otherwise, but are taken as open shells only where all four functionals prefer that by 8 kJ/mol or more, since exact exchange favours it. Other singlet molecules are restricted and untested. r²SCAN has no exact exchange, and usually puts barriers too low. Spin–orbit coupling is left out, but for the levels of free O, OH and halogen atoms, which are from separate first-order PBE0 runs in our DFT code.", "thermal_terms": "Ideal gases at 1 bar, of rigid rotors with unscaled harmonic vibrations, each in one conformer. The entropy of modes under about 100 cm⁻¹ is damped by Grimme's formula. All the methods share these terms.", "rates": "Transition-state theory from the free reactants over each saddle, with Eckart's tunnelling. That is in series with their meeting, as hard spheres 5 Å across, and with the products' parting, by detailed balance with such a meeting (or for a single product, with its falling apart at kT/h). They're forward rates, in the limit of high pressure, with any complex in a steady state. An error of 10 kJ/mol changes one eightfold at 300 °C. The shared entropies' error can be tenfold too, and isn't in the spread."}, "known_errors": ["Against measurements on small molecules, ωB97M-V missed three of our five marks. Its reaction enthalpies are off by 7 kJ/mol on average (8%) in 27 cases with no transition metal, which passed, and by 20 (24%) in 14 with one, which missed. Its 16 rates of abstraction are off threefold on average, which passed. Its 12 other rates are off twentyfold, and their changes between like cases by 106%, which missed. The worst are its only two of transition metals: Ti(NMe2)4 with NH3 is ten million times too slow, for no known reason, and Fe(CO)4 with H2, which changes spin, 20,000 times too fast. Its 20 activation energies are off by 7 kJ/mol (42%), which missed. In that order CCSD(T), which lacks that Ti case, is off by 6%, 16%, elevenfold, eightfold and 21%. Four more cases have no calculated rate. Nearly all the rates are of silanes and germanes, and none is of Mo, W, Ru, Rh or Ir, nor of an exchange between centres, a silylation, an addition to an oxo or a transfer of O.", "In 47 random cases with a rate, most of them small, a separate search from other random starts gave one over ten times higher in 1 (2%), by 300,000 times, and over ten times lower in 2.", "DFT refines only the potential's lowest saddle for a stage, unless that fails. "], "molecules": {"WCl6": {"spin": "singlet", "reacting_bonds": ["W–Cl 2.27 Å, order 1.17"], "charges_e": ["W +0.57"], "dipole_D": 0.01, "symmetry_number": 24}, "(CH3)2NNH2": {"spin": "singlet", "reacting_bonds": ["H–N 1.01 Å, order 0.99"], "dipole_D": 1.7, "symmetry_number": 1}, "W(CH3N(CH3)NH)Cl5": {"spin": "singlet", "reacting_bonds": ["W–N 1.89 Å, order 1.24; summed over that group's 2 donor atoms, 1.74"], "charges_e": ["W +0.56"], "dipole_D": 8.76, "symmetry_number": 1}, "HCl": {"spin": "singlet", "reacting_bonds": ["H–Cl 1.28 Å, order 0.99"], "dipole_D": 1.26, "symmetry_number": 1}}, "reaction_enthalpy_at_298_K_kJ_mol": {"ωB97M-V": -76.4, "PW6B95-D3(BJ)": -59.7, "PBE0-D3(BJ)": -57.6, "r²SCAN-D4": -46.8, "range": "29.6 kJ/mol, 49% of their mean size", "signs": "agree"}, "of_which_zero_point_kJ_mol": -10.2, "reaction_entropy_at_298_K_J_mol_K": -21.2, "ωB97M-V_reaction_free_energy_at_1_bar_kJ_mol": {"100 °C": -68.4, "200 °C": -66.5, "300 °C": -64.8, "400 °C": -63.2}, "paths": [{"whole_spin": "singlet", "tries": 176, "path": "The lowest found. A lower one may exist.", "stages": [{"saddle_between": "the reactants' complex and the products' complex, by descents on the potential, whose saddle is like this one", "imaginary_mode_cm-1": "159i", "enthalpy_over_the_free_reactants_at_298_K_kJ_mol": {"ωB97M-V": 52.1, "PW6B95-D3(BJ)": 55.6, "PBE0-D3(BJ)": 59.6, "r²SCAN-D4": 66.6, "range": "14.5 kJ/mol, 25% of their mean size", "signs": "agree"}, "of_which_zero_point_kJ_mol": 8.4, "entropy_at_298_K_J_mol_K": -197.1, "parting": ["W–Cl 3.18 Å, order 0.49", "H–N 1.07 Å, order 0.75"], "forming": ["W–N 2.16 Å, order 0.66; summed over that group's 2 donor atoms, 1.20", "H–Cl 1.87 Å, order 0.26"], "charge_on_the_first_reactants_atoms_e": -0.49, "structure_Å": "W 0.00 0.00 0.00; Cl 2.12 -0.55 0.69; Cl 0.56 -0.77 -2.04; Cl -0.65 0.00 2.29; Cl -0.70 2.10 -2.29; Cl 0.82 2.09 0.47; Cl -0.30 -2.35 0.42; C -3.07 -1.01 0.48; H -2.72 -0.94 1.51; H -3.07 -2.06 0.16; H -4.08 -0.57 0.37; N -2.15 -0.28 -0.43; C -2.60 -0.47 -1.83; H -2.41 -1.52 -2.07; H -3.67 -0.24 -1.90; H -2.02 0.19 -2.50; N -1.89 1.05 -0.03; H -1.82 1.73 -0.84; H -2.29 1.31 0.86"}]}], "rates": {"°C": [100, 200, 300, 400], "log10_rate_constant_cm3_per_molecule_and_s": {"ωB97M-V": [-24.0, -22.2, -21.0, -20.1], "PW6B95-D3(BJ)": [-24.4, -22.6, -21.3, -20.4], "PBE0-D3(BJ)": [-25.0, -23.0, -21.7, -20.7], "r²SCAN-D4": [-26.0, -23.8, -22.3, -21.3], "range": [2.0, 1.6, 1.3, 1.2]}, "ωB97M-V_log10_chance_per_collision": [-14.4, -12.7, -11.6, -10.7], "ωB97M-V_limited_at_300_°C_by": "a saddle", "ωB97M-V_tunnelling_factor_at_the_highest_saddle": [1.0, 1.0, 1.0, 1.0]}, "run_times": ["search over shapes, conformers and spins, with the learned potential OrbMol-v2, 4 runs (2 to 17 atoms): 10 to 64 s each on 4 vCPUs (AMD EPYC, Intel Xeon).", "ωB97X-D3(BJ) relaxations and vibrations, and single points in four functionals, in PySCF (7 atoms): 543 s on 8 vCPUs (AMD EPYC).", "ωB97X-D3(BJ) relaxations and vibrations, and single points in four functionals, in PySCF, 2 runs (2 to 12 atoms): 8 to 291 s each on 4 vCPUs (AMD EPYC).", "ωB97X-D3(BJ) relaxations and vibrations, and single points in four functionals, in PySCF (17 atoms): 4,083 s on 16 vCPUs (AMD EPYC).", "search for a reaction's path, with the learned potential OrbMol-v2, 2 runs (19 atoms): 680 to 988 s each on 16 vCPUs (AMD EPYC).", "ωB97X-D3(BJ) saddle search and vibrations, and single points in four functionals, in PySCF (19 atoms): 2,220 s on 16 vCPUs (AMD EPYC)."]}